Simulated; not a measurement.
{"material": "P4₂/nmc HfO₂(100) on Pnma YF₃(010)", "family": "junctions of semiconductors and insulators", "design": {"substrate": "YF3", "film": "HfO2 P4_2/nmc", "fit": 1}, "method": "One abrupt interface between two stoichiometric slabs in vacuum, at 0 K, with the film strained to the substrate. Indices are on the axes of each space group's standard setting. Each crystal was relaxed beforehand in r²SCAN+rVV10 in VASP. The learned potential PET-MAD ranked its faces and endings, and with D3 chose the arrangement, and but for magnetic metals and some other magnets set the film's thinning and inner displacements and each slab's far face, which DFT holds as they are. r²SCAN+rVV10 in our DFT code (PAW, 480 eV, dipole correction) relaxed up to 6 Å on each side of the interface, and the same atoms of each slab alone, for up to three pairs of endings. The values are those of the pair with the highest work of separation less the cost of its two cuts, which is the potential's less what the bare slabs gain in DFT. Band edges are those of the unstrained bulk crystals in HSE06, plus any spin–orbit shift from r²SCAN in VASP, lined up by the atoms' potentials in each slab's middle, and followed to the interface along any field there.", "check_against_measurements": {"summary": "The valence offsets were compared with published measurements on 103 pairs, whatever face was measured, and the conduction offsets on 40, many of them derived from measured gaps. They were 0.91 and 0.93 eV off (root mean square). Half of the valence offsets were within 0.38 eV, but 19 missed by over 1 eV, and the worst by 3.9 eV. Sorted afterwards, those with a face that is said to be made neutral by a partly filled plane, or with a warning of a field, did no better than predicting no change, and those with a gap of over 6 eV were about 1.2 eV off. The work and the dipole are unchecked. About a fifth of the library was added after this comparison: most of its magnets, ordered alloys and semimetals, every crystal of over 24 atoms, and those with Pr, Nd or a noble gas.", "properties": {"valence offset": {"bar": "missed, with a mean error in a change of 0.92 eV, against a bar of 0.35 and 1.76 for predicting no change", "least_change_taken_as_resolved": "0.95 eV"}, "conduction offset": {"bar": "missed, with a mean error in a change of 0.70 eV, against a bar of 0.35 and 1.42 for predicting no change", "least_change_taken_as_resolved": "0.95 eV"}}}, "warnings": ["Nothing tests how far the two crystals would react in time, or whether this interface could be grown. Other faces, endings or oxygen contents can give very different values."], "substrate": {"formula": "YF3", "space_group": "Pnma", "lattice_lengths_A": [6.37, 6.835, 4.34], "face": "(010)", "cells_in_the_ending": 1, "outer_planes_before_relaxing": "F₂, Y₂F₂ at 1.3 Å, F₂ at 2.6 Å", "on_the_relaxed_bare_face": "each element's outermost atom lies at a depth of 0.0 Å for F and 1.3 Å for Y", "hse06_gap_eV": 10.31, "r2scan_rvv10_gap_without_spin_orbit_coupling_eV": 8.72, "spin_orbit_coupling_included": true, "bare_ionisation_energy_eV": 10.79, "bare_electron_affinity_eV": 0.48}, "film": {"formula": "HfO2", "space_group": "P4_2/nmc", "lattice_lengths_A": [3.564, 3.564, 5.152], "face": "(100)", "cells_in_the_ending": 1, "outer_planes_before_relaxing": "HfO₂, HfO₂ at 1.8 Å", "on_the_relaxed_bare_face": "each element's outermost atom lies at a depth of 0.0 Å for O and 0.3 Å for Hf", "note": "The lattice lengths are the unstrained crystal's, and the bare levels the strained film's.", "hse06_gap_eV": 6.3, "r2scan_rvv10_gap_without_spin_orbit_coupling_eV": 5.16, "spin_orbit_coupling_included": true, "bare_ionisation_energy_eV": 7.07, "bare_electron_affinity_eV": 0.77}, "fit": "3 cells of HfO₂(100) on 2 of YF₃(010), with [011] along [100], in 55.3 Å² and 195 atoms; the film is strained by +2.0% and −1.6% in the plane and −0.2% along its normal", "values": {"valence_offset_eV": 2.42, "conduction_offset_eV": -1.59, "work_of_separation_J_per_m2": 1.34, "shortest_distance_across_A": 2.04, "interface_dipole_eV": -1.3, "alignment": "straddling (type I), with the lower conduction edge in HfO₂ and the higher valence edge in HfO₂"}, "standard_errors": {}, "definitions": {"valence_offset_eV": "The film's valence edge less the substrate's.", "conduction_offset_eV": "The film's conduction edge less the substrate's.", "work_of_separation_J_per_m2": "The energy to part the interface into two relaxed slabs, with the film still strained.", "shortest_distance_across_A": "The shortest distance between an atom of the substrate and one of the film.", "interface_dipole_eV": "How far joining raises the film's levels against the substrate's, from where a common vacuum level puts them."}, "search": ["the learned potential PET-MAD, with D3's dispersion, relaxed 32 placings, and has a work of separation of 1.32 J/m² for this one", "YF₃ ends, before relaxing and in one cell of its face, in F₂, Y₂F₂ at 1.3 Å, F₂ at 2.6 Å", "HfO₂ ends, before relaxing and in one cell of its face, in HfO₂, HfO₂ at 1.8 Å"], "other_endings": [], "bonding": "shortest distance across 2.04 Å (Hf–F, the film's atom first); contacts within 1.17 times their covalent radii and 0.7 Å of both atoms' shortest: Hf–F 7.2 per nm² at 2.04–2.29 Å, O–Y 7.2 per nm² at 2.38–2.64 Å", "structure": {"cell_A": [[0.0, 6.37, 0.0], [-8.679, 0.0, 0.0], [0.0, 0.0, 53.76]], "symbols": "F F Y Y F F F F F F Y Y F F F F F F Y Y F F F F F F Y Y F F F F F F Y Y F F F F F F Y Y F F F F F F Y Y F F F F F F Y Y F F F F F F Y Y F F F F F F Y Y F F F F F F Y Y F F F F F F Y Y F F F F Hf O O Hf O O Hf O O Hf O O Hf O O Hf O O Hf O O Hf O O Hf O O Hf O O Hf O O Hf O O Hf O O Hf O O Hf O O Hf O O Hf O O Hf O O Hf O O Hf O O Hf O O Hf O O Hf O O Hf O O Hf O O Hf O O Hf O O Hf O O Hf O O Hf O O Hf O O Hf O O Hf O O", "substrate_atoms": 96, "positions_from_the_learned_potential_A": [[-1.57, 4.19, 7.33], [-0.6, 1.01, 7.33], [-0.34, 5.56, 8.6], [-1.83, 2.38, 8.6], [-3.89, 3.32, 8.56], [-2.61, 0.13, 8.56], [-0.55, 1.05, 9.92], [-1.62, 4.24, 9.92], [-3.82, 5.33, 10.75], [-2.69, 2.14, 10.75], [-4.07, 0.84, 12.04], [-2.45, 4.02, 12.04], [-0.37, 3.05, 12.05], [-1.8, 6.23, 12.05], [-2.68, 2.13, 13.33], [-3.83, 5.31, 13.33], [-1.66, 4.24, 14.19], [-0.51, 1.06, 14.19], [-0.27, 5.54, 15.47], [-1.9, 2.35, 15.47], [-3.97, 3.32, 15.47], [-2.54, 0.13, 15.47], [-0.51, 1.06, 16.75], [-1.66, 4.24, 16.75], [-3.83, 5.31, 17.61], [-2.68, 2.13, 17.61], [-4.07, 0.83, 18.89], [-2.44, 4.02, 18.89], [-0.37, 3.05, 18.89], [-1.8, 6.24, 18.89], [-2.68, 2.13, 20.17], [-3.83, 5.31, 20.17], [-1.66, 4.24, 21.03], [-0.51, 1.06, 21.03], [-0.22, 5.53, 22.28], [-1.92, 2.33, 22.3], [-3.97, 3.31, 22.26], [-2.57, 0.16, 22.21], [-0.65, 0.93, 23.63], [-1.5, 4.23, 23.6], [-3.56, 5.4, 24.25], [-2.92, 2.22, 24.37], [-4.08, 0.69, 25.74], [-2.36, 4.13, 25.64], [-0.75, 2.71, 25.66], [-1.96, 0.03, 25.95], [-2.94, 2.36, 26.81], [-4.48, 4.82, 26.37], [-5.91, 4.19, 7.33], [-4.94, 1.01, 7.33], [-4.68, 5.56, 8.6], [-6.17, 2.38, 8.6], [-8.23, 3.32, 8.56], [-6.95, 0.13, 8.56], [-4.89, 1.05, 9.92], [-5.96, 4.24, 9.92], [-8.16, 5.33, 10.75], [-7.03, 2.14, 10.75], [-8.41, 0.84, 12.04], [-6.79, 4.02, 12.04], [-4.71, 3.05, 12.05], [-6.14, 6.23, 12.05], [-7.02, 2.13, 13.33], [-8.17, 5.31, 13.33], [-6.0, 4.24, 14.19], [-4.85, 1.06, 14.19], [-4.61, 5.54, 15.47], [-6.24, 2.35, 15.47], [-8.31, 3.32, 15.47], [-6.88, 0.13, 15.47], [-4.85, 1.06, 16.75], [-6.0, 4.24, 16.75], [-8.17, 5.31, 17.61], [-7.02, 2.13, 17.61], [-8.41, 0.83, 18.89], [-6.78, 4.02, 18.89], [-4.71, 3.05, 18.89], [-6.14, 6.24, 18.89], [-7.02, 2.13, 20.17], [-8.17, 5.31, 20.17], [-6.0, 4.24, 21.03], [-4.85, 1.06, 21.03], [-4.62, 5.53, 22.26], [-6.25, 2.36, 22.37], [-8.28, 3.31, 22.29], [-6.9, 0.15, 22.25], [-5.04, 0.91, 23.68], [-5.85, 4.21, 23.72], [-7.9, 5.41, 24.5], [-7.23, 2.18, 24.49], [-8.51, 0.82, 25.78], [-6.63, 4.04, 26.02], [-5.16, 2.5, 25.83], [-6.35, 0.09, 26.37], [-7.37, 2.25, 27.12], [-0.22, 4.83, 26.6], [-6.36, 0.83, 46.1], [-8.45, 0.69, 46.43], [-7.09, 5.05, 46.37], [-0.56, 1.83, 44.83], [-7.11, 1.94, 44.58], [-5.68, 6.13, 44.54], [-6.05, 0.54, 42.63], [-8.07, 0.21, 42.63], [-6.7, 4.4, 42.79], [-0.34, 1.47, 40.95], [-6.96, 1.71, 40.95], [-5.51, 5.96, 40.95], [-6.06, 0.47, 39.18], [-8.12, 0.23, 39.18], [-6.67, 4.48, 39.18], [-0.34, 1.47, 37.4], [-6.96, 1.71, 37.4], [-5.51, 5.96, 37.4], [-6.06, 0.47, 35.62], [-8.12, 0.23, 35.62], [-6.67, 4.48, 35.62], [-0.34, 1.47, 33.84], [-6.96, 1.71, 33.84], [-5.51, 5.96, 33.84], [-6.03, 0.45, 32.1], [-8.12, 0.25, 32.02], [-6.56, 4.52, 32.08], [-0.45, 1.49, 30.19], [-7.1, 1.84, 30.16], [-5.66, 6.05, 30.15], [-6.29, 0.79, 28.55], [-8.4, 0.38, 28.39], [-6.92, 4.66, 28.31], [-0.57, 5.07, 46.1], [-2.67, 4.93, 46.43], [-1.3, 2.93, 46.37], [-3.45, 6.08, 44.83], [-1.33, 6.19, 44.58], [-8.58, 4.01, 44.54], [-0.27, 4.78, 42.63], [-2.29, 4.46, 42.63], [-0.92, 2.28, 42.79], [-3.23, 5.72, 40.95], [-1.17, 5.95, 40.95], [-8.4, 3.83, 40.95], [-0.27, 4.71, 39.18], [-2.33, 4.48, 39.18], [-0.88, 2.35, 39.18], [-3.23, 5.72, 37.4], [-1.17, 5.95, 37.4], [-8.4, 3.83, 37.4], [-0.27, 4.71, 35.62], [-2.33, 4.48, 35.62], [-0.88, 2.35, 35.62], [-3.23, 5.72, 33.84], [-1.17, 5.95, 33.84], [-8.4, 3.83, 33.84], [-0.29, 4.77, 32.15], [-2.26, 4.42, 32.29], [-0.93, 2.31, 32.01], [-3.44, 5.98, 29.91], [-1.35, 5.96, 30.24], [-8.3, 4.06, 30.38], [-0.42, 4.8, 28.72], [-2.52, 4.73, 28.25], [-1.1, 2.74, 28.77], [-3.47, 2.95, 46.1], [-5.56, 2.81, 46.43], [-4.19, 0.8, 46.37], [-6.35, 3.96, 44.83], [-4.22, 4.07, 44.58], [-2.79, 1.89, 44.54], [-3.16, 2.66, 42.63], [-5.18, 2.33, 42.63], [-3.81, 0.16, 42.79], [-6.12, 3.59, 40.95], [-4.07, 3.83, 40.95], [-2.62, 1.71, 40.95], [-3.17, 2.59, 39.18], [-5.22, 2.35, 39.18], [-3.78, 0.23, 39.18], [-6.12, 3.59, 37.4], [-4.07, 3.83, 37.4], [-2.62, 1.71, 37.4], [-3.17, 2.59, 35.62], [-5.22, 2.35, 35.62], [-3.78, 0.23, 35.62], [-6.12, 3.59, 33.84], [-4.07, 3.83, 33.84], [-2.62, 1.71, 33.84], [-3.19, 2.66, 32.14], [-5.21, 2.32, 32.06], [-3.86, 0.05, 31.98], [-6.22, 3.82, 30.08], [-4.02, 4.03, 30.32], [-2.83, 1.66, 30.31], [-3.27, 2.85, 28.77], [-5.3, 2.63, 28.64], [-4.18, 0.5, 28.19]], "relaxed_positions_A": [[-1.57, 4.19, 7.33], [-0.6, 1.01, 7.33], [-0.34, 5.56, 8.6], [-1.83, 2.38, 8.6], [-3.89, 3.32, 8.56], [-2.61, 0.13, 8.56], [-0.55, 1.05, 9.92], [-1.62, 4.24, 9.92], [-3.82, 5.33, 10.75], [-2.69, 2.14, 10.75], [-4.07, 0.84, 12.04], [-2.45, 4.02, 12.04], [-0.37, 3.05, 12.05], [-1.8, 6.23, 12.05], [-2.68, 2.13, 13.33], [-3.83, 5.31, 13.33], [-1.66, 4.24, 14.19], [-0.51, 1.06, 14.19], [-0.27, 5.54, 15.47], [-1.9, 2.35, 15.47], [-3.97, 3.32, 15.47], [-2.54, 0.13, 15.47], [-0.51, 1.06, 16.75], [-1.66, 4.24, 16.75], [-3.83, 5.31, 17.61], [-2.68, 2.13, 17.61], [-4.07, 0.83, 18.89], [-2.44, 4.02, 18.89], [-0.37, 3.05, 18.89], [-1.8, 6.24, 18.89], [-2.68, 2.13, 20.17], [-3.83, 5.31, 20.17], [-1.66, 4.24, 21.03], [-0.51, 1.06, 21.03], [-0.22, 5.53, 22.28], [-1.92, 2.34, 22.3], [-3.97, 3.31, 22.24], [-2.58, 0.17, 22.2], [-0.66, 0.93, 23.63], [-1.48, 4.23, 23.61], [-3.55, 5.39, 24.23], [-2.93, 2.23, 24.35], [-4.09, 0.68, 25.73], [-2.36, 4.13, 25.63], [-0.75, 2.7, 25.66], [-1.96, 0.03, 25.92], [-2.94, 2.34, 26.8], [-4.49, 4.8, 26.33], [-5.91, 4.19, 7.33], [-4.94, 1.01, 7.33], [-4.68, 5.56, 8.6], [-6.17, 2.38, 8.6], [-8.23, 3.32, 8.56], [-6.95, 0.13, 8.56], [-4.89, 1.05, 9.92], [-5.96, 4.24, 9.92], [-8.16, 5.33, 10.75], [-7.03, 2.14, 10.75], [-8.41, 0.84, 12.04], [-6.79, 4.02, 12.04], [-4.71, 3.05, 12.05], [-6.14, 6.23, 12.05], [-7.02, 2.13, 13.33], [-8.17, 5.31, 13.33], [-6.0, 4.24, 14.19], [-4.85, 1.06, 14.19], [-4.61, 5.54, 15.47], [-6.24, 2.35, 15.47], [-8.31, 3.32, 15.47], [-6.88, 0.13, 15.47], [-4.85, 1.06, 16.75], [-6.0, 4.24, 16.75], [-8.17, 5.31, 17.61], [-7.02, 2.13, 17.61], [-8.41, 0.83, 18.89], [-6.78, 4.02, 18.89], [-4.71, 3.05, 18.89], [-6.14, 6.24, 18.89], [-7.02, 2.13, 20.17], [-8.17, 5.31, 20.17], [-6.0, 4.24, 21.03], [-4.85, 1.06, 21.03], [-4.62, 5.53, 22.26], [-6.24, 2.36, 22.37], [-8.27, 3.32, 22.27], [-6.9, 0.15, 22.24], [-5.05, 0.9, 23.67], [-5.84, 4.2, 23.71], [-7.89, 5.41, 24.47], [-7.24, 2.19, 24.47], [-8.5, 0.81, 25.76], [-6.63, 4.03, 25.98], [-5.16, 2.49, 25.82], [-6.36, 0.08, 26.34], [-7.35, 2.24, 27.1], [-0.21, 4.83, 26.56], [-6.36, 0.82, 46.05], [-8.45, 0.68, 46.38], [-7.08, 5.05, 46.33], [-0.56, 1.83, 44.78], [-7.11, 1.94, 44.53], [-5.68, 6.13, 44.5], [-6.05, 0.53, 42.59], [-8.07, 0.21, 42.58], [-6.7, 4.4, 42.75], [-0.33, 1.47, 40.91], [-6.96, 1.7, 40.91], [-5.51, 5.95, 40.91], [-6.06, 0.47, 39.13], [-8.11, 0.23, 39.13], [-6.67, 4.47, 39.13], [-0.33, 1.47, 37.35], [-6.96, 1.7, 37.35], [-5.51, 5.95, 37.35], [-6.06, 0.47, 35.57], [-8.11, 0.23, 35.57], [-6.67, 4.47, 35.57], [-0.33, 1.47, 33.8], [-6.96, 1.7, 33.79], [-5.51, 5.95, 33.8], [-6.04, 0.44, 32.05], [-8.13, 0.25, 31.98], [-6.55, 4.53, 32.04], [-0.45, 1.46, 30.16], [-7.11, 1.84, 30.12], [-5.66, 6.05, 30.11], [-6.29, 0.79, 28.51], [-8.41, 0.38, 28.36], [-6.92, 4.64, 28.26], [-0.57, 5.07, 46.05], [-2.66, 4.93, 46.38], [-1.3, 2.92, 46.33], [-3.45, 6.08, 44.78], [-1.32, 6.19, 44.53], [-8.57, 4.01, 44.5], [-0.26, 4.78, 42.59], [-2.28, 4.45, 42.58], [-0.91, 2.28, 42.75], [-3.23, 5.71, 40.91], [-1.17, 5.95, 40.91], [-8.4, 3.83, 40.91], [-0.27, 4.71, 39.13], [-2.33, 4.47, 39.13], [-0.88, 2.35, 39.13], [-3.23, 5.71, 37.35], [-1.17, 5.95, 37.35], [-8.4, 3.83, 37.35], [-0.27, 4.71, 35.57], [-2.33, 4.47, 35.57], [-0.88, 2.35, 35.57], [-3.23, 5.71, 33.8], [-1.17, 5.95, 33.79], [-8.4, 3.83, 33.8], [-0.3, 4.76, 32.11], [-2.26, 4.42, 32.25], [-0.93, 2.32, 31.96], [-3.45, 5.99, 29.86], [-1.35, 5.93, 30.2], [-8.27, 4.08, 30.34], [-0.4, 4.79, 28.68], [-2.5, 4.73, 28.17], [-1.09, 2.75, 28.75], [-3.46, 2.95, 46.05], [-5.56, 2.81, 46.38], [-4.19, 0.8, 46.33], [-6.34, 3.95, 44.78], [-4.22, 4.06, 44.53], [-2.79, 1.88, 44.5], [-3.16, 2.66, 42.59], [-5.18, 2.33, 42.58], [-3.81, 0.15, 42.75], [-6.12, 3.59, 40.91], [-4.06, 3.83, 40.91], [-2.61, 1.71, 40.91], [-3.16, 2.59, 39.13], [-5.22, 2.35, 39.13], [-3.77, 0.23, 39.13], [-6.12, 3.59, 37.35], [-4.06, 3.83, 37.35], [-2.61, 1.71, 37.35], [-3.16, 2.59, 35.57], [-5.22, 2.35, 35.57], [-3.77, 0.23, 35.57], [-6.12, 3.59, 33.8], [-4.06, 3.83, 33.79], [-2.61, 1.71, 33.8], [-3.19, 2.66, 32.1], [-5.22, 2.32, 32.0], [-3.86, 0.06, 31.94], [-6.21, 3.81, 30.06], [-3.99, 4.04, 30.29], [-2.82, 1.64, 30.25], [-3.25, 2.87, 28.74], [-5.27, 2.61, 28.64], [-4.2, 0.45, 28.12]], "largest_force_eV_per_A": 0.014}, "run_times": ["structure search with the learned potential PET-MAD and D3 (195 atoms): 540 s on 16 vCPUs (AMD EPYC).", "r²SCAN+rVV10 potentials and edges of a bulk crystal in our DFT code, 2 runs (6 to 16 atoms): 4 to 5 s each on 16 vCPUs (AMD EPYC).", "HSE06 band edges of a bulk crystal in our DFT code, 2 runs (6 to 16 atoms): 7 to 9 s each on 16 vCPUs (AMD EPYC, Intel Xeon).", "r²SCAN+rVV10 relaxation of a slab in our DFT code, 3 runs (96 to 195 atoms): 103 to 919 s each on 16 vCPUs (AMD EPYC).", "r²SCAN+rVV10 single point of a slab in our DFT code, 3 runs (96 to 195 atoms): 55 to 563 s each on 16 vCPUs (AMD EPYC, Intel Xeon)."]}